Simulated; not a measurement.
{"formula": "Pd3In2", "space_group": "P6_3/mmc", "property": "Bader charges", "method": {"name": "r²SCAN, with Bader's analysis of the density", "program": "our DFT code", "known_error": "In our tests on over 100 crystals, our DFT code's and VASP's mean charges of an element differed by 0.01 e in the median, and by about 0.3 e at most, in perchlorates, where our DFT code's match a calculation with all the electrons."}, "notes": ["Sites are numbered by element in the order of the structure's list, and are given only where an element's atoms differ by 0.05 e or more.", "A Bader charge is not an oxidation state: in a salt it's usually smaller, and in an alloy it also counts how the atoms share the space.", "Our own script averages the atoms' charges, and gives any maximum of the density on a bond between two like atoms of a non-metal or metalloid to those atoms.", "Electrons between the atoms, as in an electride, count as an atom's unless the density has a maximum there."], "values": {"mean_charges_e": {"Pd": -0.46, "In": 0.68}, "charges_of_unlike_sites_e": {"In1": 0.67, "In2": 0.65, "In3": 0.71}, "mean_basin_volumes_Å3": {"Pd": 18.1, "In": 19.4}}, "structure": {"cell": {"a": 5.626, "c": 13.597}, "sites": [["Pd", "12k", 0.1655, 0.331, 0.089], ["In", "2b", 0, 0, 0.25], ["In", "2c", "1/3", "2/3", 0.25], ["In", "4f", "1/3", "2/3", 0.5827]], "relaxed_in": "r²SCAN", "starting_structure": "a guess, made by putting other elements into another crystal's structure, and relaxing or resizing it with learned potentials"}, "ground_state": {"method": "r²SCAN", "program": "our DFT code", "energy_above_hull_meV_per_atom": 27, "magnetic_order": "none"}, "run_times": {"this_property": ["Our DFT code, r²SCAN single point with Bader charges (20 atoms, 324 k-points): 34 s on 16 vCPUs (Intel Xeon)."]}}